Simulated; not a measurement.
{"material": "amorphous Ge₂₃S₄₄.₇Te₃₂.₃", "family": "chalcogenide glasses", "design": {"Ge": 23, "As": 0, "Sb": 0, "Si": 0, "Ga": 0, "chalcogens": {"S": 58, "Te": 42}}, "nominal_atomic_percent": {"Ge": 23, "S": 44.66, "Te": 32.34}, "method": "One small cell of this glass, which a learned potential quenched from the melt. r²SCAN-D3 in the DFT code relaxed the atoms without spin, in a cell whose volume the potential had set, and HSE06 was run on the result. A gap lies between a cell's highest filled and lowest empty levels at Γ. The gap without tail states leaves about four orbitals per hundred atoms out of each band. The formation energy is from the elements' crystals, with no correction. The quench is many orders of magnitude faster than any real melt's, and the glass has no hydrogen or pores, so a deposited film may be denser or lighter. This composition may crystallise or unmix when it is really melted. In tests r²SCAN-D3 lowered the potential's resting cells by 20 to 75 meV/atom, so the potential's structures are approximate.", "check_against_measurements": "None of these values has been checked against measurements.", "atoms_in_the_cell": {"Ge": 18, "S": 36, "Te": 26}, "shows_crystalline_order": false, "formation_energy_ev_per_atom": -0.132, "r2scan_gap_ev": 0.697, "r2scan_gap_without_tail_states_ev": 1.52, "hse06_gap_ev": 1.114, "hse06_gap_without_tail_states_ev": 2.012, "relaxation": {"converged": true, "steps": 13, "energy_change_ev": -1.818, "largest_force_left_ev_per_angstrom": 0.047}, "structure_from_the_learned_potential": {"cubic_cell_side_angstrom": 13.656, "positions_angstrom": {"Ge": [[7.283, 7.19, 10.599], [6.828, 5.881, 2.316], [11.268, 1.226, 4.619], [0.484, 6.518, 4.211], [9.474, 11.763, 5.615], [1.591, 8.381, 12.711], [7.14, 5.514, 5.642], [4.001, 6.435, 4.297], [2.251, 8.937, 8.866], [10.192, 8.63, 12.216], [11.025, 11.354, 10.412], [9.948, 6.652, 3.823], [8.697, 0.384, 10.946], [10.25, 11.839, 0.047], [9.193, 5.373, 8.472], [4.314, 7.081, 10.917], [12.035, 11.203, 7.161], [11.714, 4.464, 5.948]], "S": [[11.201, 5.855, 7.619], [0.244, 8.607, 7.865], [13.312, 7.279, 12.271], [5.071, 6.129, 6.254], [8.885, 10.117, 13.276], [8.838, 6.813, 1.882], [8.509, 7.287, 5.427], [2.273, 7.782, 4.812], [8.85, 6.795, 12.151], [5.762, 8.804, 10.958], [5.373, 7.501, 2.873], [0.256, 4.911, 5.772], [3.271, 6.863, 12.88], [9.344, 1.14, 3.492], [6.53, 0.887, 10.611], [0.229, 10.147, 6.481], [10.005, 1.763, 9.775], [12.483, 12.322, 9.014], [7.003, 4.235, 3.823], [1.404, 9.369, 1.024], [11.078, 11.612, 2.11], [11.938, 8.108, 13.577], [11.6, 12.64, 5.371], [10.997, 9.133, 10.195], [5.834, 5.474, 10.512], [2.817, 6.827, 9.287], [8.258, 7.42, 8.632], [3.307, 4.508, 3.35], [12.022, 11.861, 12.341], [10.102, 10.117, 7.009], [8.929, 11.992, 10.059], [11.447, 2.318, 6.561], [7.907, 4.086, 7.191], [8.216, 13.206, 6.768], [10.632, 4.527, 4.001], [6.14, 10.844, 4.501]], "Te": [[13.322, 12.607, 1.948], [13.412, 1.276, 12.14], [5.471, 12.498, 11.338], [2.696, 11.92, 3.306], [3.593, 12.512, 8.319], [12.097, 8.122, 3.86], [4.031, 10.01, 7.289], [2.326, 0.318, 12.586], [1.372, 5.309, 2.092], [5.167, 12.996, 4.052], [1.615, 13.279, 6.454], [3.558, 10.745, 0.941], [9.438, 3.946, 10.704], [5.986, 4.746, 0.143], [9.0, 0.483, 13.556], [0.344, 3.702, 8.935], [2.939, 2.876, 8.548], [0.335, 3.907, 11.685], [8.326, 10.994, 3.414], [6.101, 12.416, 0.387], [2.797, 2.036, 5.931], [2.002, 10.34, 11.035], [5.682, 2.112, 0.922], [13.159, 1.558, 2.87], [7.682, 1.33, 5.24], [2.902, 1.929, 1.097]]}}, "structure_relaxed_by_dft": {"cubic_cell_side_angstrom": 13.656, "positions_angstrom": {"Ge": [[7.063, 7.239, 10.58], [6.624, 5.781, 2.335], [11.753, 1.15, 4.524], [0.231, 6.44, 4.11], [9.702, 11.705, 5.402], [1.421, 8.667, 12.754], [6.851, 5.476, 5.709], [3.785, 6.433, 4.211], [2.225, 9.201, 9.043], [10.147, 8.621, 12.067], [11.094, 11.36, 10.283], [9.753, 6.53, 3.901], [8.803, 0.528, 10.933], [10.475, 11.803, 13.546], [8.92, 5.316, 8.495], [4.132, 7.243, 11.072], [12.256, 11.28, 7.053], [11.583, 4.337, 5.951]], "S": [[10.95, 5.713, 7.58], [0.292, 8.753, 7.895], [13.334, 7.47, 11.862], [4.759, 6.108, 6.235], [8.972, 10.18, 13.161], [8.702, 6.606, 1.95], [8.258, 7.205, 5.446], [2.022, 7.727, 4.699], [8.675, 6.89, 12.105], [5.657, 8.913, 10.969], [5.252, 7.485, 2.899], [0.065, 4.954, 5.794], [3.119, 7.16, 13.034], [9.797, 0.964, 3.423], [6.585, 0.913, 10.904], [0.35, 10.108, 6.357], [9.924, 1.995, 9.679], [12.655, 12.287, 8.955], [6.676, 4.186, 3.913], [0.961, 9.365, 1.118], [11.359, 11.436, 1.9], [11.849, 7.719, 13.252], [11.886, 12.499, 5.123], [10.78, 9.161, 10.002], [5.573, 5.58, 10.606], [2.627, 7.059, 9.452], [8.06, 7.388, 8.616], [3.026, 4.499, 3.327], [12.212, 11.644, 12.171], [10.325, 10.19, 6.94], [9.055, 12.173, 9.968], [11.665, 2.167, 6.524], [7.524, 4.057, 7.309], [8.606, 13.206, 6.61], [10.378, 4.39, 4.097], [6.635, 10.451, 4.775]], "Te": [[0.027, 12.137, 1.673], [13.572, 1.384, 12.341], [5.769, 12.435, 11.662], [2.881, 11.716, 3.586], [3.736, 12.675, 8.311], [11.852, 8.069, 3.741], [4.061, 10.136, 7.456], [2.573, 0.708, 12.146], [1.137, 5.2, 2.005], [5.398, 12.51, 4.181], [1.86, 13.582, 6.458], [3.465, 10.895, 0.95], [9.423, 4.141, 10.782], [6.012, 4.652, 0.143], [9.469, 0.53, 13.459], [0.193, 4.153, 9.226], [2.794, 3.088, 9.037], [0.106, 4.09, 11.944], [8.582, 10.589, 3.372], [5.909, 12.386, 0.867], [2.948, 2.466, 6.42], [2.181, 10.651, 11.212], [5.745, 1.983, 0.931], [13.35, 1.289, 2.473], [7.991, 1.209, 4.965], [3.035, 1.688, 1.037]]}}, "run_times": ["a learned potential's quench at 0.5 K/ps in LAMMPS, 4 melts to a run, 4 runs (399 to 401 atoms): 4,483 to 4,717 s each on 4 vCPUs (Intel Xeon).", "a learned potential's quench of 6 small cells in LAMMPS (80 atoms): 160 s on 4 vCPUs (Intel Xeon).", "r²SCAN-D3 relaxation, 6 runs (80 to 81 atoms): 88 to 497 s each on 16 vCPUs (AMD EPYC, Intel Xeon).", "r²SCAN-D3 single point, 6 runs (80 to 81 atoms): 9 to 41 s each on 16 vCPUs (AMD EPYC, Intel Xeon).", "HSE06 single point, 6 runs (80 to 81 atoms): 25 to 90 s each on 16 vCPUs (AMD EPYC, Intel Xeon)."]}